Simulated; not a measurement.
{"material": "P6₃/mmc TaS₂(0001) on P-3m1 ZrSe₂(0001)", "family": "metals on semiconductors and insulators", "design": {"substrate": "ZrSe2", "film": "TaS2", "fit": 1}, "method": "One abrupt interface between two stoichiometric slabs in vacuum, at 0 K, with the film strained to the substrate. Indices are on the axes of each space group's standard setting. Each crystal was relaxed beforehand in r²SCAN+rVV10 in VASP. The learned potential PET-MAD ranked its faces and endings, and with D3 chose the arrangement, and but for magnetic metals and some other magnets set the film's thinning and inner displacements and each slab's far face, which DFT holds as they are. r²SCAN+rVV10 in our DFT code (PAW, 480 eV, dipole correction) relaxed up to 6 Å on each side of the interface, and the same atoms of each slab alone, for up to three pairs of endings. The values are those of the pair with the highest work of separation less the cost of its two cuts, which is the potential's less what the bare slabs gain in DFT. Band edges are those of the unstrained bulk crystals in HSE06, plus any spin–orbit shift from r²SCAN in VASP, lined up by the atoms' potentials in each slab's middle, and followed to the interface along any field there.", "check_against_measurements": {"summary": "The barriers were compared with published measurements on 249 pairs, whatever face was measured and with a pair's two barriers related by its measured gap, and were 0.45 eV off for electrons and 0.53 for holes (root mean square), with the largest misses on wide gaps. Their differences between two substrates under one metal beat predicting none, though for electrons only narrowly without the gaps of over 5 eV, but those between two metals on one substrate didn't: they were 0.44 eV off against 0.38, though 70% of those measured at 0.2 eV or more had the right sign. The works were compared with those of 62 pairs, mostly from liquid drops on ceramics or glass and then raised by 28% (the median by which the solid metals' calculated surface energies exceed their liquids' measured surface tensions), and were 0.76 J/m² too high on average, most of all on nitrides, SiC and diamond, and their differences were worse than predicting none (1.04 against 0.54 J/m²). The dipole is unchecked. Where two metals' barriers were calculated to differ by 0.65 eV or more, the measured difference was typically a third of that, so a ranking of metals is the calculation's, and may not hold in real contacts. The 25 electron barriers that were calculated at 0.6 eV or less, with 1.5 eV or more for holes, were 0.5 eV too low on average. About a fifth of the library was added after this comparison: most of its magnets, ordered alloys and semimetals, every crystal of over 24 atoms, and those with Pr, Nd or a noble gas. Eleven electron barriers with those metals, seven of them Cr's, were then 0.77 eV off, or 0.43 without Cr on BN, which was 2.2 eV too low. Three more were stopped unfinished.", "properties": {"electron barrier": {"bar": "missed, with an error in a change of substrate of 0.63 eV, against a bar of 0.40 and 1.31 for predicting no change", "least_change_taken_as_resolved": "0.65 eV"}, "hole barrier": {"bar": "missed, with an error in a change of substrate of 0.80 eV, against a bar of 0.40 and 1.71 for predicting no change", "least_change_taken_as_resolved": "0.8 eV"}}, "failed": {"a barrier's change between two metals on one substrate": "an error of 0.44 eV, against a bar of 0.40 and 0.38 for predicting no change", "work of separation": "an error in a change of 1.04 J/m², against a bar of 0.45 and 0.54 for predicting no change"}}, "known_limit": "Against measurements of liquid metals on crystals with a gap, this method's works of separation did worse than predicting no change. They are those of ideal, clean faces, and can be many times the measured ones, above all on diamond, SiC and nitrides.", "warnings": ["Nothing tests how far the two crystals would react in time, or whether this interface could be grown. Other faces, endings or oxygen contents can give very different values."], "caution": "Some of these results are doubtful; see the notes after them.", "substrate": {"formula": "ZrSe2", "space_group": "P-3m1", "lattice_lengths_A": [3.796, 3.796, 6.192], "face": "(0001)", "cells_in_the_ending": 1, "outer_planes_before_relaxing": "Se, Zr at 1.6 Å", "on_the_relaxed_bare_face": "each element's outermost atom lies at a depth of 0.0 Å for Se and 1.6 Å for Zr", "hse06_gap_eV": 0.85, "r2scan_rvv10_gap_without_spin_orbit_coupling_eV": 0.6, "spin_orbit_coupling_included": true, "bare_ionisation_energy_eV": 5.94, "bare_electron_affinity_eV": 5.1}, "film": {"formula": "TaS2", "space_group": "P6_3/mmc", "lattice_lengths_A": [3.322, 3.322, 12.152], "face": "(0001)", "cells_in_the_ending": 1, "outer_planes_before_relaxing": "S, Ta at 1.6 Å", "on_the_relaxed_bare_face": "each element's outermost atom lies at a depth of 0.0 Å for S and 1.6 Å for Ta", "note": "The lattice lengths are the unstrained crystal's, and the bare levels the strained film's.", "bare_work_function_eV": 6.1}, "fit": "4 cells of TaS₂(0001) on 3 of ZrSe₂(0001), with [2-1-10] along [1-100], in 37.4 Å² and 60 atoms; the film is strained by −1.0% and −1.0% in the plane and +1.1% along its normal", "values": {"electron_barrier_eV": 0.79, "hole_barrier_eV": 0.05, "work_of_separation_J_per_m2": 0.3, "shortest_distance_across_A": 3.32, "interface_dipole_eV": 0.21}, "standard_errors": {"electron_barrier_eV": 0.2, "hole_barrier_eV": 0.2, "interface_dipole_eV": 0.2}, "definitions": {"electron_barrier_eV": "The substrate's conduction edge less the Fermi level.", "hole_barrier_eV": "The Fermi level less the substrate's valence edge.", "work_of_separation_J_per_m2": "The energy to part the interface into two relaxed slabs, with the film still strained.", "shortest_distance_across_A": "The shortest distance between an atom of the substrate and one of the film.", "interface_dipole_eV": "How far joining raises the film's levels against the substrate's, from where a common vacuum level puts them.", "standard_errors": "Rough allowances for tied endings, a field in a slab, charge in r²SCAN's bands or a semimetal's gap on the k-mesh. They aren't statistical, and leave out the method's own error."}, "search": ["the learned potential PET-MAD, with D3's dispersion, relaxed 32 placings, and has a work of separation of 0.33 J/m² for this one", "ZrSe₂ ends, before relaxing and in one cell of its face, in Se, Zr at 1.6 Å", "TaS₂ ends, before relaxing and in one cell of its face, in S, Ta at 1.6 Å"], "other_endings": [], "bonding": "shortest distance across 3.32 Å (S–Se, the film's atom first); contacts within 1.17 times their covalent radii and 0.7 Å of both atoms' shortest: none", "structure": {"cell_A": [[0.0, 6.575, 0.0], [-5.694, -3.287, 0.0], [0.0, 0.0, 48.0]], "symbols": "Se Zr Se Se Zr Se Se Zr Se Se Zr Se Se Zr Se Se Zr Se Se Zr Se Se Zr Se Se Zr Se Se Zr Se Se Zr Se Se Zr Se S Ta S S Ta S S Ta S S Ta S S Ta S S Ta S S Ta S S Ta S", "substrate_atoms": 36, "positions_from_the_learned_potential_A": [[-1.9, 1.1, 6.98], [-3.8, -0.01, 8.54], [-3.8, 2.19, 10.1], [-1.9, 1.1, 13.12], [-3.8, -0.0, 14.69], [-3.8, 2.19, 16.25], [-1.9, 1.1, 19.31], [-3.8, -0.0, 20.88], [-3.8, 2.19, 22.45], [-1.9, 1.1, 25.45], [-3.8, 0.0, 27.0], [-3.8, 2.2, 28.57], [-3.79, 4.38, 6.98], [-0.0, 6.57, 8.54], [-0.0, 2.19, 10.1], [-3.8, -2.19, 13.12], [0.0, 0.0, 14.69], [-0.0, 2.19, 16.25], [-3.8, -2.19, 19.31], [0.0, 0.0, 20.88], [-0.0, 2.19, 22.45], [-3.8, -2.19, 25.45], [-0.01, -0.0, 27.01], [-0.0, 2.2, 28.54], [-5.69, 1.1, 6.98], [-1.9, 3.28, 8.54], [-1.9, -1.09, 10.1], [-0.0, 4.38, 13.12], [-1.9, 3.29, 14.69], [-1.9, 5.48, 16.25], [-0.0, 4.38, 19.31], [-1.9, 3.29, 20.88], [-1.9, 5.48, 22.45], [-0.0, 4.39, 25.45], [-1.91, 3.29, 27.01], [-1.9, -1.09, 28.57], [-3.83, 2.22, 41.02], [-4.78, 0.58, 39.45], [-3.83, 2.22, 37.89], [-2.88, 0.57, 34.93], [-4.77, 0.58, 33.36], [-2.88, 0.57, 31.79], [-3.83, -1.07, 41.02], [-4.78, -2.71, 39.45], [-3.83, -1.07, 37.89], [-2.88, 3.86, 34.92], [-4.77, -2.72, 33.36], [-2.88, 3.86, 31.79], [-0.98, 3.87, 41.02], [-1.93, 2.22, 39.45], [-0.98, 3.87, 37.89], [-0.03, 2.21, 34.92], [-1.94, 2.22, 33.36], [-0.03, 2.22, 31.82], [-0.98, 0.58, 41.02], [-1.93, -1.07, 39.45], [-0.98, 0.58, 37.89], [-0.04, 5.5, 34.92], [-1.93, -1.07, 33.36], [-0.03, 5.5, 31.79]], "relaxed_positions_A": [[-1.9, 1.1, 6.98], [-3.8, -0.01, 8.54], [-3.8, 2.19, 10.1], [-1.9, 1.1, 13.12], [-3.8, 0.0, 14.69], [-3.8, 2.19, 16.25], [-1.9, 1.1, 19.31], [-3.8, 0.0, 20.88], [-3.8, 2.19, 22.45], [-1.91, 1.1, 25.46], [-3.8, 0.01, 27.02], [-3.8, 2.2, 28.59], [-3.79, 4.38, 6.98], [-0.0, 6.57, 8.54], [-0.0, 2.19, 10.1], [-3.8, -2.19, 13.12], [0.0, 0.0, 14.69], [0.0, 2.19, 16.25], [-3.8, -2.19, 19.31], [0.0, 0.0, 20.88], [0.0, 2.19, 22.45], [-3.8, -2.19, 25.46], [-0.01, 0.01, 27.02], [-0.01, 2.2, 28.57], [-5.69, 1.1, 6.98], [-1.9, 3.28, 8.54], [-1.9, -1.09, 10.1], [0.0, 4.38, 13.12], [-1.9, 3.29, 14.69], [-1.9, 5.48, 16.25], [0.0, 4.38, 19.31], [-1.9, 3.29, 20.88], [-1.9, 5.48, 22.45], [-0.01, 4.39, 25.46], [-1.91, 3.3, 27.03], [-1.9, -1.09, 28.59], [-3.84, 2.21, 41.08], [-4.79, 0.57, 39.51], [-3.84, 2.21, 37.95], [-2.87, 0.56, 34.98], [-4.75, 0.61, 33.41], [-2.87, 0.56, 31.82], [-3.84, -1.08, 41.08], [-4.79, -2.72, 39.51], [-3.84, -1.08, 37.95], [-2.87, 3.87, 34.98], [-4.75, -2.76, 33.41], [-2.87, 3.87, 31.83], [-0.99, 3.86, 41.08], [-1.94, 2.21, 39.51], [-0.99, 3.86, 37.95], [-0.03, 2.21, 34.94], [-1.98, 2.21, 33.41], [-0.03, 2.22, 31.9], [-0.99, 0.57, 41.08], [-1.94, -1.08, 39.51], [-0.99, 0.57, 37.95], [-0.05, 5.5, 34.98], [-1.93, -1.07, 33.4], [-0.04, 5.5, 31.83]], "largest_force_eV_per_A": 0.045}, "notes_on_the_results": {"warnings": ["The Fermi level has reached r²SCAN's own valence band, whose carriers hold it back, so the barriers are less sure. The edges are read just behind the relaxed atoms."]}, "run_times": ["structure search with the learned potential PET-MAD and D3 (60 atoms): 107 s on 16 vCPUs (AMD EPYC).", "r²SCAN+rVV10 potentials and edges of a bulk crystal in our DFT code (3 atoms): 6 s on 16 vCPUs (AMD EPYC).", "HSE06 band edges of a bulk crystal in our DFT code (3 atoms): 7 s on 16 vCPUs (AMD EPYC).", "r²SCAN+rVV10 relaxation of a slab in our DFT code, 3 runs (24 to 60 atoms): 43 to 523 s each on 16 vCPUs (Intel Xeon).", "r²SCAN+rVV10 single point of a slab in our DFT code, 3 runs (24 to 60 atoms): 22 to 121 s each on 16 vCPUs (Intel Xeon)."]}